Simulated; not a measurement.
{"material": "Fm-3m Yb(100) on Fm-3m CaO(100)", "family": "metals on semiconductors and insulators", "design": {"substrate": "CaO", "film": "Yb", "fit": 1}, "method": "One abrupt interface between two stoichiometric slabs in vacuum, at 0 K, with the film strained to the substrate. Indices are on the axes of each space group's standard setting. Each crystal was relaxed beforehand in r²SCAN+rVV10 in VASP. The learned potential PET-MAD ranked its faces and endings, and with D3 chose the arrangement, and but for magnetic metals and some other magnets set the film's thinning and inner displacements and each slab's far face, which DFT holds as they are. r²SCAN+rVV10 in our DFT code (PAW, 480 eV, dipole correction) relaxed up to 6 Å on each side of the interface, and the same atoms of each slab alone, for up to three pairs of endings. The values are those of the pair with the highest work of separation less the cost of its two cuts, which is the potential's less what the bare slabs gain in DFT. Band edges are those of the unstrained bulk crystals in HSE06, plus any spin–orbit shift from r²SCAN in VASP, lined up by the atoms' potentials in each slab's middle, and followed to the interface along any field there.", "check_against_measurements": {"summary": "The barriers were compared with published measurements on 249 pairs, whatever face was measured and with a pair's two barriers related by its measured gap, and were 0.45 eV off for electrons and 0.53 for holes (root mean square), with the largest misses on wide gaps. Their differences between two substrates under one metal beat predicting none, though for electrons only narrowly without the gaps of over 5 eV, but those between two metals on one substrate didn't: they were 0.44 eV off against 0.38, though 70% of those measured at 0.2 eV or more had the right sign. The works were compared with those of 62 pairs, mostly from liquid drops on ceramics or glass and then raised by 28% (the median by which the solid metals' calculated surface energies exceed their liquids' measured surface tensions), and were 0.76 J/m² too high on average, most of all on nitrides, SiC and diamond, and their differences were worse than predicting none (1.04 against 0.54 J/m²). The dipole is unchecked. Where two metals' barriers were calculated to differ by 0.65 eV or more, the measured difference was typically a third of that, so a ranking of metals is the calculation's, and may not hold in real contacts. The 25 electron barriers that were calculated at 0.6 eV or less, with 1.5 eV or more for holes, were 0.5 eV too low on average. About a fifth of the library was added after this comparison: most of its magnets, ordered alloys and semimetals, every crystal of over 24 atoms, and those with Pr, Nd or a noble gas. Eleven electron barriers with those metals, seven of them Cr's, were then 0.77 eV off, or 0.43 without Cr on BN, which was 2.2 eV too low. Three more were stopped unfinished.", "properties": {"electron barrier": {"bar": "missed, with an error in a change of substrate of 0.63 eV, against a bar of 0.40 and 1.31 for predicting no change", "least_change_taken_as_resolved": "0.65 eV"}, "hole barrier": {"bar": "missed, with an error in a change of substrate of 0.80 eV, against a bar of 0.40 and 1.71 for predicting no change", "least_change_taken_as_resolved": "0.8 eV"}}, "failed": {"a barrier's change between two metals on one substrate": "an error of 0.44 eV, against a bar of 0.40 and 0.38 for predicting no change", "work of separation": "an error in a change of 1.04 J/m², against a bar of 0.45 and 0.54 for predicting no change"}}, "warnings": ["Nothing tests how far the two crystals would react in time, or whether this interface could be grown. Other faces, endings or oxygen contents can give very different values."], "caution": "Some of these results are doubtful; see the notes after them.", "substrate": {"formula": "CaO", "space_group": "Fm-3m", "lattice_lengths_A": [4.793, 4.793, 4.793], "face": "(100)", "cells_in_the_ending": 1, "outer_planes_before_relaxing": "CaO, CaO at 2.4 Å", "on_the_relaxed_bare_face": "each element's outermost atom lies at a depth of 0.0 Å for Ca and 0.0 Å for O", "hse06_gap_eV": 5.31, "r2scan_rvv10_gap_without_spin_orbit_coupling_eV": 4.16, "spin_orbit_coupling_included": false, "bare_ionisation_energy_eV": 5.2, "bare_electron_affinity_eV": -0.12}, "film": {"formula": "Yb", "space_group": "Fm-3m", "lattice_lengths_A": [5.35, 5.35, 5.35], "face": "(100)", "cells_in_the_ending": 1, "outer_planes_before_relaxing": "Yb, Yb at 2.7 Å", "note": "The lattice lengths are the unstrained crystal's, and the bare levels the strained film's.", "bare_work_function_eV": 2.7}, "fit": "4 cells of Yb(100) on 5 of CaO(100), with [01-1] along [01-3], in 57.4 Å² and 100 atoms; the film is strained by +0.2% and +0.2% in the plane and −0.3% along its normal", "values": {"electron_barrier_eV": 0.47, "hole_barrier_eV": 4.85, "work_of_separation_J_per_m2": 0.73, "shortest_distance_across_A": 2.45, "interface_dipole_eV": 2.35}, "standard_errors": {"electron_barrier_eV": 0.08, "hole_barrier_eV": 0.08, "interface_dipole_eV": 0.08}, "definitions": {"electron_barrier_eV": "The substrate's conduction edge less the Fermi level.", "hole_barrier_eV": "The Fermi level less the substrate's valence edge.", "work_of_separation_J_per_m2": "The energy to part the interface into two relaxed slabs, with the film still strained.", "shortest_distance_across_A": "The shortest distance between an atom of the substrate and one of the film.", "interface_dipole_eV": "How far joining raises the film's levels against the substrate's, from where a common vacuum level puts them.", "standard_errors": "Rough allowances for tied endings, a field in a slab, charge in r²SCAN's bands or a semimetal's gap on the k-mesh. They aren't statistical, and leave out the method's own error."}, "search": ["the learned potential PET-MAD, with D3's dispersion, relaxed 32 placings, and has a work of separation of 0.62 J/m² for this one", "CaO ends, before relaxing and in one cell of its face, in CaO, CaO at 2.4 Å", "the potential has no spin, and was given Ca in place of Yb"], "other_endings": [], "bonding": "shortest distance across 2.45 Å (Yb–O, the film's atom first); contacts within 1.17 times their covalent radii and 0.7 Å of both atoms' shortest: Yb–O 7.0 per nm² at 2.45 Å", "structure": {"cell_A": [[3.389, 6.778, 0.0], [-6.778, 3.389, 0.0], [0.0, 0.0, 44.8]], "symbols": "Ca O Ca O Ca O Ca O Ca O Ca O Ca O Ca O Ca O Ca O Ca O Ca O Ca O Ca O Ca O Ca O Ca O Ca O Ca O Ca O Ca O Ca O Ca O Ca O Ca O Ca O Ca O Ca O Ca O Ca O Ca O Ca O Ca O Ca O Ca O Ca O Ca O Ca O Ca O Ca O Yb Yb Yb Yb Yb Yb Yb Yb Yb Yb Yb Yb Yb Yb Yb Yb Yb Yb Yb Yb", "substrate_atoms": 80, "positions_from_the_learned_potential_A": [[-1.69, 5.08, 6.99], [-3.39, 3.39, 7.02], [-3.39, 3.39, 9.36], [-1.7, 5.08, 9.37], [-1.69, 5.08, 11.75], [-3.39, 3.39, 11.75], [-3.39, 3.39, 14.15], [-1.69, 5.08, 14.15], [-1.69, 5.08, 16.54], [-3.39, 3.39, 16.54], [-3.39, 3.39, 18.94], [-1.69, 5.08, 18.94], [-1.69, 5.1, 21.31], [-3.36, 3.37, 21.35], [-3.38, 3.43, 23.68], [-1.76, 5.13, 23.88], [-1.69, 8.47, 6.99], [-3.39, 6.78, 7.02], [-3.39, 6.78, 9.36], [-1.7, 8.47, 9.37], [-1.69, 8.47, 11.75], [-3.39, 6.78, 11.75], [-3.39, 6.78, 14.15], [-1.69, 8.47, 14.15], [-1.69, 8.47, 16.54], [-3.39, 6.78, 16.54], [-3.39, 6.78, 18.94], [-1.69, 8.47, 18.94], [-1.68, 8.47, 21.31], [-3.37, 6.81, 21.35], [-3.43, 6.78, 23.68], [-1.65, 8.54, 23.87], [-5.08, 5.08, 6.99], [-3.39, 10.16, 7.02], [-3.39, 10.17, 9.36], [-5.08, 5.08, 9.37], [-5.08, 5.08, 11.75], [-6.78, 3.39, 11.75], [-6.78, 3.39, 14.15], [-5.08, 5.08, 14.15], [-5.08, 5.08, 16.54], [-6.78, 3.39, 16.54], [3.39, 6.78, 18.94], [-5.08, 5.08, 18.94], [-5.08, 5.09, 21.27], [3.37, 6.75, 21.35], [-6.73, 3.39, 23.68], [-5.08, 5.09, 23.52], [1.7, 5.08, 6.99], [-0.0, 3.39, 7.02], [0.0, 3.39, 9.36], [1.69, 5.08, 9.37], [1.69, 5.08, 11.75], [0.0, 3.39, 11.75], [0.0, 3.39, 14.15], [1.69, 5.08, 14.15], [1.69, 5.08, 16.54], [0.0, 3.39, 16.54], [0.0, 3.39, 18.94], [1.69, 5.08, 18.94], [1.68, 5.09, 21.31], [-0.03, 3.41, 21.35], [0.0, 3.35, 23.68], [1.65, 5.02, 23.87], [-1.69, 1.69, 6.99], [-0.0, 6.78, 7.02], [0.0, 6.78, 9.36], [-1.7, 1.69, 9.37], [-1.69, 1.69, 11.75], [0.0, 6.78, 11.75], [0.0, 6.78, 14.15], [-1.69, 1.69, 14.15], [-1.69, 1.69, 16.54], [0.0, 6.78, 16.54], [0.0, 6.78, 18.94], [-1.69, 1.69, 18.94], [-1.7, 1.68, 21.31], [-0.0, 6.78, 21.41], [0.0, 6.78, 23.83], [-1.63, 1.66, 23.87], [-0.85, 0.85, 37.81], [-5.09, 5.08, 35.0], [-0.85, 0.85, 32.15], [-5.09, 5.09, 29.02], [-1.28, 1.54, 26.33], [0.85, 4.24, 37.81], [-3.39, 8.47, 35.0], [0.85, 4.24, 32.15], [-3.39, 8.48, 29.41], [1.54, 4.67, 26.33], [-4.23, 2.54, 37.81], [-1.7, 3.39, 35.0], [-4.24, 2.54, 32.15], [-1.7, 3.39, 29.41], [-1.54, 8.89, 26.32], [-2.54, 5.93, 37.81], [-0.0, 6.78, 35.0], [-2.54, 5.93, 32.15], [0.0, 6.78, 29.2], [-2.1, 5.24, 26.32]], "relaxed_positions_A": [[-1.69, 5.08, 6.99], [-3.39, 3.39, 7.02], [-3.39, 3.39, 9.36], [-1.7, 5.08, 9.37], [-1.69, 5.08, 11.75], [-3.39, 3.39, 11.75], [-3.39, 3.39, 14.15], [-1.69, 5.08, 14.15], [-1.69, 5.08, 16.54], [-3.39, 3.39, 16.54], [-3.39, 3.39, 18.94], [-1.69, 5.08, 18.94], [-1.69, 5.1, 21.34], [-3.36, 3.37, 21.33], [-3.39, 3.45, 23.69], [-1.75, 5.12, 23.82], [-1.69, 8.47, 6.99], [-3.39, 6.78, 7.02], [-3.39, 6.78, 9.36], [-1.7, 8.47, 9.37], [-1.69, 8.47, 11.75], [-3.39, 6.78, 11.75], [-3.39, 6.78, 14.15], [-1.69, 8.47, 14.15], [-1.69, 8.47, 16.54], [-3.39, 6.78, 16.54], [-3.39, 6.78, 18.94], [-1.69, 8.47, 18.94], [-1.68, 8.47, 21.34], [-3.37, 6.81, 21.33], [-3.45, 6.77, 23.69], [-1.66, 8.53, 23.82], [-5.08, 5.08, 6.99], [-3.39, 10.16, 7.02], [-3.39, 10.17, 9.36], [-5.08, 5.08, 9.37], [-5.08, 5.08, 11.75], [-6.78, 3.39, 11.75], [-6.78, 3.39, 14.15], [-5.08, 5.08, 14.15], [-5.08, 5.08, 16.54], [-6.78, 3.39, 16.54], [3.39, 6.78, 18.94], [-5.08, 5.08, 18.94], [-5.08, 5.08, 21.28], [3.37, 6.75, 21.33], [-6.72, 3.39, 23.69], [-5.08, 5.08, 23.49], [1.7, 5.08, 6.99], [-0.0, 3.39, 7.02], [0.0, 3.39, 9.36], [1.69, 5.08, 9.37], [1.69, 5.08, 11.75], [0.0, 3.39, 11.75], [0.0, 3.39, 14.15], [1.69, 5.08, 14.15], [1.69, 5.08, 16.54], [0.0, 3.39, 16.54], [0.0, 3.39, 18.94], [1.69, 5.08, 18.94], [1.68, 5.08, 21.34], [-0.03, 3.4, 21.33], [0.01, 3.33, 23.69], [1.66, 5.03, 23.82], [-1.69, 1.69, 6.99], [-0.0, 6.78, 7.02], [0.0, 6.78, 9.36], [-1.7, 1.69, 9.37], [-1.69, 1.69, 11.75], [0.0, 6.78, 11.75], [0.0, 6.78, 14.15], [-1.69, 1.69, 14.15], [-1.69, 1.69, 16.54], [0.0, 6.78, 16.54], [0.0, 6.78, 18.94], [-1.69, 1.69, 18.94], [-1.69, 1.68, 21.34], [0.0, 6.78, 21.37], [0.0, 6.78, 23.8], [-1.64, 1.66, 23.82], [-0.85, 0.85, 37.0], [-5.09, 5.08, 34.19], [-0.85, 0.85, 31.34], [-5.09, 5.09, 28.61], [-1.34, 1.5, 26.25], [0.85, 4.24, 37.0], [-3.39, 8.47, 34.19], [0.85, 4.24, 31.34], [-3.39, 8.47, 29.01], [1.5, 4.73, 26.24], [-4.23, 2.54, 37.0], [-1.7, 3.39, 34.19], [-4.24, 2.54, 31.34], [-1.7, 3.39, 29.01], [-1.5, 8.82, 26.25], [-2.54, 5.93, 37.0], [-0.0, 6.78, 34.19], [-2.54, 5.93, 31.34], [-0.0, 6.78, 28.82], [-2.04, 5.28, 26.25]], "largest_force_eV_per_A": 0.062}, "notes_on_the_results": {"known_limit": "Against measurements of liquid metals on crystals with a gap, this method's works of separation did worse than predicting no change. They are those of ideal, clean faces, and can be many times the measured ones, above all on diamond, SiC and nitrides. Our DFT code often warns that a k-mesh, which is shifted off Γ, lacks the crystal's symmetry. For 107 bulk crystals with that warning, the HSE06 gaps were within 0.1 eV of VASP's. Its effect on the slabs is untested. ", "warnings": ["The slab of CaO carries a field, by which its levels are put 0.53 eV lower at the interface than in its middle. The values are less sure for that."]}, "run_times": ["structure search with the learned potential PET-MAD and D3 (100 atoms): 90 s on 16 vCPUs (Intel Xeon).", "r²SCAN+rVV10 potentials and edges of a bulk crystal in our DFT code (2 atoms): 4 s on 16 vCPUs (AMD EPYC).", "HSE06 band edges of a bulk crystal in our DFT code (2 atoms): 9 s on 16 vCPUs (AMD EPYC).", "r²SCAN+rVV10 relaxation of a slab in our DFT code, 2 runs (20 to 100 atoms): 401 to 2,419 s each on 16 vCPUs (Intel Xeon).", "r²SCAN+rVV10 single point of a slab in our DFT code, 2 runs (20 to 100 atoms): 148 to 2,267 s each on 16 vCPUs (Intel Xeon).", "r²SCAN+rVV10 relaxation of a slab in our DFT code (80 atoms): 39 s on 16 vCPUs (AMD EPYC).", "r²SCAN+rVV10 single point of a slab in our DFT code (80 atoms): 41 s on 16 vCPUs (AMD EPYC)."]}